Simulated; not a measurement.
{"reaction": "Hf(N(CH3)2)4 + SiHCl3 → Hf(N(CH3)2)3(SiCl3) + HN(CH3)2", "what": "Silylation in the gas: the SiCl3 of SiHCl3 takes the place of N(CH3)2 on Hf, and that leaves with its H.", "about": "One reaction of two uncharged molecules in the gas. The first is a precursor for atomic layer or chemical vapour deposition, a fragment of one or the product of its earlier exchanges, and the other a co-reactant, etchant, by-product or radical that it may meet. Such reactions run where doses overlap, and are only analogues of those on a surface. The reaction was listed by rule, so the same pair may react faster in another way, and its molecules may never have been made. Each is taken as a monomer, though some, such as BH3 and many of Al's, dimerise. Formulas show which atoms are joined, and no multiple bonds.", "method": {"program": "PySCF 2.15.1, in Gaussian basis sets with density fitting. Elements beyond Kr have scalar-relativistic core potentials, and lighter ones no relativity.", "search": "The learned potential OrbMol-v2 searched each molecule's shapes, conformers and spins. It sought the path from random guesses with the bonds half made, and by drawing the free molecules together, and followed each saddle down on both sides. Isomers of one complex are taken to interconvert freely.", "structures": "The lowest few forms of each molecule and the lowest path's saddles were relaxed in ωB97X-D3(BJ), in def2-TZVP with def2-SVP on C and H. So were that path's intermediates, and the reactants' complex and the deepest one where the potential binds them by over 34 kJ/mol, in one whole spin. That functional also gave the harmonic vibrations (by finite differences), the dipoles, the Mayer bond orders and the Hirshfeld charges, whose free atoms are spherical, spin-restricted Hartree–Fock ones.", "energies": "Single points on those structures in def2-TZVPD, with no counterpoise correction. ωB97M-V is the main method, and each molecule has the spin that is lowest in it. Open shells are unrestricted, and so is a singlet saddle, pair's complex or molecule with a partly filled d shell, where ωB97X-D3(BJ) finds that lower. Those states were tested for stability only in that functional, from which the others start. The d⁰ molecules of Cr, Ru and Os were tested too, unless a doubt says otherwise, but are taken as open shells only where all four functionals prefer that by 8 kJ/mol or more, since exact exchange favours it. Other singlet molecules are restricted and untested. r²SCAN has no exact exchange, and usually puts barriers too low. Spin–orbit coupling is left out, but for the levels of free O, OH and halogen atoms, which are from separate first-order PBE0 runs in our DFT code.", "thermal_terms": "Ideal gases at 1 bar, of rigid rotors with unscaled harmonic vibrations, each in one conformer. The entropy of modes under about 100 cm⁻¹ is damped by Grimme's formula. All the methods share these terms.", "rates": "Transition-state theory from the free reactants over each saddle, with Eckart's tunnelling. That is in series with their meeting, as hard spheres 5 Å across, and with the products' parting, by detailed balance with such a meeting (or for a single product, with its falling apart at kT/h). They're forward rates, in the limit of high pressure, with any complex in a steady state. An error of 10 kJ/mol changes one eightfold at 300 °C. The shared entropies' error can be tenfold too, and isn't in the spread."}, "known_errors": ["Against measurements on small molecules, ωB97M-V missed three of our five marks. Its reaction enthalpies are off by 7 kJ/mol on average (8%) in 27 cases with no transition metal, which passed, and by 20 (24%) in 14 with one, which missed. Its 16 rates of abstraction are off threefold on average, which passed. Its 12 other rates are off twentyfold, and their changes between like cases by 106%, which missed. The worst are its only two of transition metals: Ti(NMe2)4 with NH3 is ten million times too slow, for no known reason, and Fe(CO)4 with H2, which changes spin, 20,000 times too fast. Its 20 activation energies are off by 7 kJ/mol (42%), which missed. In that order CCSD(T), which lacks that Ti case, is off by 6%, 16%, elevenfold, eightfold and 21%. Four more cases have no calculated rate. Nearly all the rates are of silanes and germanes, and none is of Mo, W, Ru, Rh or Ir, nor of an exchange between centres, a silylation, an addition to an oxo or a transfer of O.", "In 47 random cases with a rate, most of them small, a separate search from other random starts gave one over ten times higher in 1 (2%), by 300,000 times, and over ten times lower in 2.", "DFT refines only the potential's lowest saddle for a stage, unless that fails. "], "molecules": {"Hf(N(CH3)2)4": {"spin": "singlet", "reacting_bonds": ["Hf–N 2.05 Å, order 1.04"], "charges_e": ["Hf +0.70"], "dipole_D": 0.01, "symmetry_number": 2}, "SiHCl3": {"spin": "singlet", "reacting_bonds": ["H–Si 1.47 Å, order 0.94"], "dipole_D": 0.83, "symmetry_number": 3}, "Hf(N(CH3)2)3(SiCl3)": {"spin": "singlet", "reacting_bonds": ["Hf–Si 2.72 Å, order 0.83"], "charges_e": ["Hf +0.59"], "dipole_D": 5.98, "symmetry_number": 3}, "HN(CH3)2": {"spin": "singlet", "reacting_bonds": ["H–N 1.01 Å, order 0.98"], "dipole_D": 1.07, "symmetry_number": 1}}, "reaction_enthalpy_at_298_K_kJ_mol": {"ωB97M-V": 46.4, "PW6B95-D3(BJ)": 34.6, "PBE0-D3(BJ)": 33.3, "r²SCAN-D4": 45.6, "range": "13.1 kJ/mol, 33% of their mean size", "signs": "agree"}, "of_which_zero_point_kJ_mol": 13.1, "reaction_entropy_at_298_K_J_mol_K": -14.3, "ωB97M-V_reaction_free_energy_at_1_bar_kJ_mol": {"100 °C": 51.7, "200 °C": 53.0, "300 °C": 54.4, "400 °C": 55.9}, "paths": [{"whole_spin": "singlet", "tries": 296, "path": "The lowest found. A lower one may exist.", "stages": [{"saddle_between": "the reactants' complex and the products' complex, by descents on the potential, whose saddle is like this one", "imaginary_mode_cm-1": "1427i", "enthalpy_over_the_free_reactants_at_298_K_kJ_mol": {"ωB97M-V": 45.9, "PW6B95-D3(BJ)": 39.3, "PBE0-D3(BJ)": 26.7, "r²SCAN-D4": 32.3, "range": "19.2 kJ/mol, 53% of their mean size", "signs": "agree"}, "of_which_zero_point_kJ_mol": -0.6, "entropy_at_298_K_J_mol_K": -178.4, "parting": ["Hf–N 2.17 Å, order 0.66", "H–Si 1.81 Å, order 0.77"], "forming": ["Hf–Si 4.24 Å, order 0.04", "H–N 1.35 Å, order 0.27"], "charge_on_the_first_reactants_atoms_e": 0.33, "structure_Å": "Hf 0.00 0.00 0.00; C 0.23 1.58 2.81; H -0.46 0.81 3.18; H 1.13 1.55 3.45; H -0.25 2.57 2.96; N 0.55 1.34 1.42; C 1.47 2.31 0.86; H 2.45 2.31 1.38; H 1.07 3.34 0.89; H 1.68 2.08 -0.20; C -1.96 2.06 -1.29; H -1.53 3.04 -1.03; H -2.66 2.20 -2.14; H -2.56 1.70 -0.44; N -0.92 1.08 -1.63; C -0.12 1.53 -2.78; H 0.66 0.79 -3.00; H -0.76 1.63 -3.68; H 0.36 2.50 -2.58; C 3.05 -0.81 -0.65; H 3.48 -1.78 -0.35; H 3.30 -0.07 0.12; H 3.54 -0.50 -1.59; N 1.61 -0.90 -0.82; C 1.19 -1.85 -1.83; H 0.08 -1.87 -1.92; H 1.49 -2.89 -1.59; H 1.59 -1.60 -2.83; C -2.45 -0.65 1.41; H -2.25 0.44 1.49; H -3.43 -0.77 0.92; H -2.52 -1.03 2.44; N -1.39 -1.31 0.65; C -1.59 -2.74 0.53; H -0.78 -3.19 -0.06; H -2.55 -2.97 0.03; H -1.61 -3.23 1.52; Cl -3.67 -0.50 -4.80; Si -2.89 -1.01 -2.93; H -1.69 0.11 -2.18; Cl -4.59 -1.24 -1.73; Cl -2.22 -2.98 -3.19"}], "lowest_complexes_found": [{"what": "an intermediate that of the reacting bonds has only the old Hf–N and the new H–N, off the path that was found", "enthalpy_over_the_free_reactants_at_298_K_kJ_mol": {"ωB97M-V": -45.5, "PW6B95-D3(BJ)": -49.8, "PBE0-D3(BJ)": -29.2, "r²SCAN-D4": -17.4, "range": "32.4 kJ/mol, 91% of their mean size", "signs": "agree"}, "entropy_at_298_K_J_mol_K": -202.0, "parting": ["Hf–N 2.43 Å, order 0.36", "H–Si 3.00 Å, order 0.00"], "forming": ["Hf–Si 3.80 Å, order 0.00", "H–N 1.02 Å, order 0.91"], "other_bonds_between_the_two": ["Hf–Cl 2.75 Å, order 0.37", "Hf–Cl 2.75 Å, order 0.40"], "charge_on_the_first_reactants_atoms_e": 0.11}]}], "rates": {"°C": [100, 200, 300, 400], "log10_rate_constant_cm3_per_molecule_and_s": {"ωB97M-V": [-22.3, -20.8, -19.8, -19.1], "PW6B95-D3(BJ)": [-21.1, -19.9, -19.1, -18.5], "PBE0-D3(BJ)": [-19.6, -18.7, -18.0, -17.6], "r²SCAN-D4": [-20.4, -19.3, -18.6, -18.0], "range": [2.7, 2.1, 1.8, 1.5]}, "ωB97M-V_log10_chance_per_collision": [-12.6, -11.2, -10.2, -9.6], "ωB97M-V_limited_at_300_°C_by": "a saddle", "ωB97M-V_tunnelling_factor_at_the_highest_saddle": [1.0, 1.0, 1.0, 1.0]}, "run_times": ["search over shapes, conformers and spins, with the learned potential OrbMol-v2, 2 runs (32 to 37 atoms): 139 to 169 s each on 16 vCPUs (AMD EPYC).", "ωB97X-D3(BJ) relaxations and vibrations, and single points in four functionals, in PySCF (37 atoms): 4,979 s on 16 vCPUs (Intel Xeon).", "search over shapes, conformers and spins, with the learned potential OrbMol-v2, 2 runs (5 to 10 atoms): 15 to 25 s each on 4 vCPUs (AMD EPYC).", "ωB97X-D3(BJ) relaxations and vibrations, and single points in four functionals, in PySCF (5 atoms): 83 s on 8 vCPUs (Intel Xeon).", "ωB97X-D3(BJ) relaxations and vibrations, and single points in four functionals, in PySCF (32 atoms): 5,991 s on 32 vCPUs (AMD EPYC).", "ωB97X-D3(BJ) relaxations and vibrations, and single points in four functionals, in PySCF (10 atoms): 95 s on 4 vCPUs (AMD EPYC).", "search for a reaction's path, with the learned potential OrbMol-v2, 2 runs (42 atoms): 4,689 to 6,266 s each on 16 vCPUs (AMD EPYC).", "ωB97X-D3(BJ) saddle search and vibrations, and single points in four functionals, in PySCF (42 atoms): 20,412 s on 32 vCPUs (AMD EPYC).", "ωB97X-D3(BJ) relaxation of a complex, its vibrations, and single points in four functionals, in PySCF (42 atoms): 13,817 s on 32 vCPUs (AMD EPYC)."]}